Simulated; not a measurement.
{"series": "Adsorption of AlCl3 on hexagonal La₂O₃(0001)", "what_changes": "how the surface is ended", "about": "These values are gathered from the members' own records, and the series may have further members that aren't given here. A pair of members is compared in the methods that have both. The methods disagree on it if two put it in opposite orders, each by more than any stated margin, and it's otherwise too close to tell if one is within that margin. Signs are counted likewise. A percentage is null where the mean size is within the margin. Agreement between methods doesn't show that they're right.", "quantities": [{"quantity": "adsorption energy, in eV", "methods_and_checks": ["Plane-wave PAW DFT, with one adsorbate in a periodic slab's cell. A learned potential proposed the poses, r²SCAN+rVV10 relaxed the best, and the other functionals took its lowest structure, which they relaxed again on metals and left as it was elsewhere, so another form may be lower in them. Each value is for the lowest structure found in which the adsorbate stays whole, counted from the clean slab and the free adsorbate, and is negative for binding. A member that reacted in every start, or in effect in its lowest structure, is missing. Reactions weren't searched for and no barrier was calculated, so a member with no remark on a lower product may be only metastable too. Members can also differ in their cell, as each one's coverage shows, and unlike surfaces in their slab's thickness and in how fully they're ended."], "members": [{"member": "bare hexagonal La₂O₃(0001)", "note": "0.8 per nm²; Al bonded to the surface's O at 1.74 Å; counted from the monomer, though its vapour can be largely dimers; its class is unchecked against measurements", "r²SCAN+rVV10": -3.59, "rev-vdW-DF2": -3.17, "RPBE-D3": -2.92, "HSE06-D3": -3.94, "ωB97M-V": -3.63}, {"member": "fluorinated hexagonal La₂O₃(0001), with 15.0 F per nm²", "note": "0.8 per nm²; Cl bonded to the surface's La at 3.09 Å, with 5 La–O and 5 La–F bonds of the slab opened; counted from a metastable form of the clean slab; counted from the monomer, though its vapour can be largely dimers; its class is unchecked against measurements", "r²SCAN+rVV10": -2.59, "rev-vdW-DF2": -2.1, "RPBE-D3": -1.87, "HSE06-D3": -2.66, "ωB97M-V": -2.49}, {"member": "hydroxylated hexagonal La₂O₃(0001), with 10.0 OH per nm²", "note": "0.8 per nm²; Cl bonded to the surface's La at 3.01 Å, hydrogen-bonded, with 2 Al–Cl bonds much stretched, with 2 La–O bonds of the slab opened; counted from a metastable form of the clean slab; counted from the monomer, though its vapour can be largely dimers; its class is unchecked against measurements; its own record has a doubt", "r²SCAN+rVV10": -4.06, "rev-vdW-DF2": -3.6, "RPBE-D3": -3.34, "HSE06-D3": -4.31, "ωB97M-V": -4.16}], "agreement": {"margin": 0.05, "all methods": {"on_each_member's_sign": {"agree": 3, "disagree": 0}, "on_each_pair's_order": {"agree": 3, "disagree": 0}}, "rev-vdW-DF2 against r²SCAN+rVV10": {"on_each_member's_sign": {"agree": 3, "disagree": 0}, "on_each_pair's_order": {"agree": 3, "disagree": 0}, "mean_difference": 0.457, "mean_absolute_difference_as_percent_of_the_mean_size": 13.4, "mean_absolute_difference_in_changes_between_members_as_percent_of_their_mean_size": 4.8}, "RPBE-D3 against r²SCAN+rVV10": {"on_each_member's_sign": {"agree": 3, "disagree": 0}, "on_each_pair's_order": {"agree": 3, "disagree": 0}, "mean_difference": 0.703, "mean_absolute_difference_as_percent_of_the_mean_size": 20.6, "mean_absolute_difference_in_changes_between_members_as_percent_of_their_mean_size": 3.4}, "HSE06-D3 against r²SCAN+rVV10": {"on_each_member's_sign": {"agree": 3, "disagree": 0}, "on_each_pair's_order": {"agree": 3, "disagree": 0}, "mean_difference": -0.223, "mean_absolute_difference_as_percent_of_the_mean_size": 6.5, "mean_absolute_difference_in_changes_between_members_as_percent_of_their_mean_size": 19.0}, "ωB97M-V against r²SCAN+rVV10": {"on_each_member's_sign": {"agree": 3, "disagree": 0}, "on_each_pair's_order": {"agree": 3, "disagree": 0}, "mean_difference": -0.0133, "mean_absolute_difference_as_percent_of_the_mean_size": 2.3, "mean_absolute_difference_in_changes_between_members_as_percent_of_their_mean_size": 13.6}}}]}